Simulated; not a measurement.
{"property": "how strain changes a point defect's energies", "host": "bixbyite Y2O3", "formula": "Y2O3", "defect": "an interstitial O", "symbol": "O_i", "method": "Plane-wave PAW DFT, in a supercell of 160 sites with one k-point away from Γ, Gaussian smearing of 0.01 eV and no symmetry, at 0 K and without vibrations, dispersion or spin–orbit coupling. Each charge starts from its own lowest site, structure and spin, which a search of many sites, rebonded shapes and random moves had found in r²SCAN and HSE06, without strain and with an older build. HSE06 relaxed the atoms to 0.005 eV/Å without strain, and to 0.01 at each strain of the series. DD-r²SCAN and r²SCAN each moved the atoms again, without strain. Each method has its own lattice and elastic constants, and its cutoff's middle is 510 eV in HSE06, 570 eV in DD-r²SCAN and 570 eV in r²SCAN. DD-r²SCAN is a dielectric-dependent global hybrid on r²SCAN, whose 26.7% of exact exchange is the inverse of r²SCAN's optical permittivity. Each relaxed cell was searched for lower electronic states, with an open shell's net spin held. A strained one starts from the unstrained structure and magnetic order, so another form may come lower under strain. Dipoles come from the stress less the perfect supercell's, averaged over the defect's own symmetry. Charged formation energies have Kumagai and Oba's correction, with r²SCAN's static permittivity and its slope in the strain. Their dipoles take the band edge's own slope, in place of the program's estimated offset.", "known_error": "Against measurements, and as a share of their mean size, HSE06 missed the volumes of 12 dopants in Si, Ge, GaAs and diamond by 20% on average, the pressure shifts of 16 levels in Si, Ge, GaAs and InP by 19%, and the traceless dipoles of 6 defects in Si and diamond by 26%, with every clear sign right. Most of those levels' shifts are largely the band's own. No other host was checked, and so no oxide or nitride.", "definitions": "Strain and stress are positive in tension. The conventional cell's a lies along x and its b in the plane of x and y, and tensors are listed as xx, yy, zz, yz, xz and xy. The elastic dipole is minus the formation energy's slope in the strain, with the atoms' chemical potentials fixed. The relaxation volume is that energy's slope in the pressure, where 1 Å³ is 6.24 meV/GPa. It's the crystal's change of volume at a fixed number of sites. An atom's listed neighbours are only its nearest, and may leave out bonds that are over about a tenth longer. A charged defect's values depend on where its electrons go, and have the Fermi level tied to the valence band's top unless they name the conduction band. Where a strain splits either edge, dipoles and slopes take its mean, while the series takes the highest valence state and the lowest conduction one. Under biaxial strain the crystal is a film on the named plane with a free face, and under uniaxial stress a bar along the named direction with free sides, both by linear elasticity. Slopes are for the printed orientation under each equivalent plane or direction. The series takes at each sign the one that lowers the energy most, as if the defect could turn. Each charge is oriented and turned by itself, so the difference of two charges' printed slopes needn't be a level's. The values hold only for the printed form and its copies under the host's symmetry. Any form on an unlike site or along an unlike bond wasn't strained, though it can lie close in energy and have slopes of the other sign.", "notes": ["By the search it can also take the charge +2, at which it wasn't strained.", "All the methods share a supercell and k-point that needn't have the host's symmetry. Where an unpaired electron has nearly equal orbitals to choose from, that can pick one or turn the dipole."], "host_crystal": {"space_group": "Ia-3", "a_b_c_Å": {"HSE06": [10.587, 10.587, 10.587], "DD-r²SCAN": [10.566, 10.566, 10.566], "r²SCAN": [10.609, 10.609, 10.609]}, "volume_per_atom_Å3": {"HSE06": 14.83, "DD-r²SCAN": 14.75, "r²SCAN": 14.93}, "bulk_modulus_GPa": {"HSE06": 149, "DD-r²SCAN": 156, "r²SCAN": 149}, "elastic_constants_in_HSE06_GPa": {"C11": 226, "C12": 110, "C44": 76}, "band_gap_eV": {"HSE06": 5.69, "DD-r²SCAN": 6.87, "r²SCAN": 4.67}, "gap_under_pressure_meV_per_GPa": {"HSE06": 28.9, "DD-r²SCAN": 29.2, "r²SCAN": 27.2}, "dipole_to_add_per_unit_charge_for_the_conduction_band_in_HSE06_eV": [4.3, 4.3, 4.3, 0.0, 0.0, 0.0]}, "states": [{"charge": 1, "net_spin_μB": 1, "structure_in_HSE06": {"point_group_within_0.04_Å": "1", "in_words": "One O lies between the sites, with 1 O at 1.31 Å and 2 Y at 2.29 to 2.31 Å. The host's other largest moves are O by 0.55 Å and Y by 0.37 Å. The largest moments, in μB, are 0.50 on O and 0.38 on O.", "nearest_atoms_Å": ["O 0.00 0.00 0.00", "O -0.77 0.10 -1.05", "Y 1.61 -1.64 0.03", "Y -1.40 1.79 0.38"]}, "Bader_charges_and_volumes_in_HSE06": "O -0.40 e and 11.5 Å³; the perfect host's O -1.49 e and 16.2 Å³; the perfect host's Y +2.23 e and 12.8 Å³", "elastic_dipole_eV": {"HSE06": [7.6, 10.1, 7.6, 2.8, 0.3, -3.1], "DD-r²SCAN": [7.6, 10.1, 7.5, 2.8, 0.2, -3.3], "r²SCAN": [6.9, 9.9, 7.2, 2.8, 0.6, -3.1]}, "relaxation_volume_Å3": {"HSE06": 9.1, "DD-r²SCAN": 8.6, "r²SCAN": 8.6}, "relaxation_volume_with_the_Fermi_level_at_the_conduction_band_Å3": {"HSE06": 13.7, "DD-r²SCAN": 13.3, "r²SCAN": 13.0}, "slopes_of_the_formation_energy": {"meV_per_%_of_biaxial_strain": {"(0 0 1), (1 0 0)": {"HSE06": -103, "DD-r²SCAN": -101, "r²SCAN": -98}, "(0 1 0)": {"HSE06": -53, "DD-r²SCAN": -50, "r²SCAN": -42}}, "meV_per_%_of_strain_under_uniaxial_stress": {"[1 1 0]": {"HSE06": -4, "DD-r²SCAN": -2, "r²SCAN": -2}, "[1 -1 0]": {"HSE06": -79, "DD-r²SCAN": -81, "r²SCAN": -75}, "[1 0 -1]": {"HSE06": -18, "DD-r²SCAN": -18, "r²SCAN": -9}, "[1 0 1]": {"HSE06": -25, "DD-r²SCAN": -22, "r²SCAN": -24}, "[0 1 -1]": {"HSE06": -8, "DD-r²SCAN": -7, "r²SCAN": -7}, "[0 1 1]": {"HSE06": -75, "DD-r²SCAN": -74, "r²SCAN": -74}}}}, {"charge": 0, "net_spin_μB": 0, "structure_in_HSE06": {"point_group_within_0.1_Å": "1", "in_words": "One O lies between the sites, with 1 O at 1.44 Å, 2 Y at 2.21 to 2.22 Å and 1 Y at 2.42 Å. The host's other largest moves are O by 0.55 Å.", "nearest_atoms_Å": ["O 0.00 0.00 0.00", "O -0.91 -1.09 0.25", "Y -1.69 0.32 -1.38", "Y 1.15 0.27 1.87", "Y 0.98 -2.02 -0.90"]}, "Bader_charges_and_volumes_in_HSE06": "O -0.74 e and 11.4 Å³", "elastic_dipole_eV": {"HSE06": [5.8, 7.4, 8.5, -3.1, 3.2, 1.3], "DD-r²SCAN": [5.8, 7.1, 8.3, -3.0, 3.3, 1.3], "r²SCAN": [5.7, 6.8, 8.1, -3.0, 3.1, 1.2]}, "relaxation_volume_Å3": {"HSE06": 7.8, "DD-r²SCAN": 7.3, "r²SCAN": 7.4}, "slopes_of_the_formation_energy": {"meV_per_%_of_biaxial_strain": {"(0 0 1)": {"HSE06": -49, "DD-r²SCAN": -46, "r²SCAN": -43}, "(0 1 0)": {"HSE06": -71, "DD-r²SCAN": -71, "r²SCAN": -70}, "(1 0 0)": {"HSE06": -102, "DD-r²SCAN": -96, "r²SCAN": -92}}, "meV_per_%_of_strain_under_uniaxial_stress": {"[1 1 0]": {"HSE06": -36, "DD-r²SCAN": -34, "r²SCAN": -31}, "[1 -1 0], [0 1 1]": {"HSE06": -4, "DD-r²SCAN": -3, "r²SCAN": -2}, "[1 0 -1]": {"HSE06": 10, "DD-r²SCAN": 10, "r²SCAN": 8}, "[1 0 1]": {"HSE06": -67, "DD-r²SCAN": -68, "r²SCAN": -65}, "[0 1 -1]": {"HSE06": -77, "DD-r²SCAN": -75, "r²SCAN": -73}}}}, {"charge": -2, "net_spin_μB": 0, "structure_in_HSE06": {"point_group_within_0.1_Å": "3", "in_words": "One O lies between the sites, with 4 Y at 2.21 to 2.22 Å and 3 O at 2.63 Å.", "nearest_atoms_Å": ["O 0.00 0.00 0.00", "Y -1.43 1.07 -1.30", "Y 1.30 1.43 1.07", "Y -1.07 -1.30 1.43", "Y 1.28 -1.28 -1.28", "O 0.49 -0.03 2.58", "O 0.03 2.58 -0.49", "O -2.58 -0.49 -0.03"]}, "Bader_charges_and_volumes_in_HSE06": "O -1.43 e and 12.6 Å³", "elastic_dipole_eV": {"HSE06": [10.4, 10.4, 10.4, -1.0, 1.0, 1.0], "DD-r²SCAN": [10.5, 10.5, 10.5, -1.0, 1.0, 1.0], "r²SCAN": [10.1, 10.1, 10.1, -1.0, 1.0, 1.0]}, "relaxation_volume_Å3": {"HSE06": 11.2, "DD-r²SCAN": 10.7, "r²SCAN": 10.9}, "relaxation_volume_with_the_Fermi_level_at_the_conduction_band_Å3": {"HSE06": 1.9, "DD-r²SCAN": 1.4, "r²SCAN": 2.2}, "slopes_of_the_formation_energy": {"meV_per_%_of_biaxial_strain": {"(0 0 1), (0 1 0), (1 0 0)": {"HSE06": -106, "DD-r²SCAN": -105, "r²SCAN": -100}}, "meV_per_%_of_strain_under_uniaxial_stress": {"[1 1 0], [1 0 1], [0 1 -1]": {"HSE06": -55, "DD-r²SCAN": -55, "r²SCAN": -53}, "[1 -1 0], [1 0 -1], [0 1 1]": {"HSE06": -30, "DD-r²SCAN": -30, "r²SCAN": -28}}}}], "levels": [{"transition": "(+1/0)", "above_the_valence_band_eV": {"HSE06": 0.8, "DD-r²SCAN": 1.42, "r²SCAN": 0.09}, "growth_of_its_distance_from_the_valence_band_meV_per_GPa": {"HSE06": -8, "DD-r²SCAN": -8, "r²SCAN": -8}, "growth_of_its_distance_from_the_conduction_band_meV_per_GPa": {"HSE06": 37, "DD-r²SCAN": 38, "r²SCAN": 35}}, {"transition": "(0/-2)", "above_the_valence_band_eV": {"HSE06": 2.05, "DD-r²SCAN": 2.69, "r²SCAN": 1.21}, "growth_of_its_distance_from_the_valence_band_meV_per_GPa": {"HSE06": 11, "DD-r²SCAN": 11, "r²SCAN": 11}, "growth_of_its_distance_from_the_conduction_band_meV_per_GPa": {"HSE06": 18, "DD-r²SCAN": 18, "r²SCAN": 16}}], "agreement_of_the_methods": "Each of the defect's volumes and slopes has 3 methods. Of the 25 that aren't close to zero, they agree on every sign, and their range is a median 6% of the largest size. They agree on the order of the charges' volumes.", "series_in_HSE06": {"hydrostatic_pressure": {"volume_change_%": [-1.5, 0.0, 1.5], "pressure_GPa": [2.31, 0.0, -2.16], "band_gap_eV": [5.75, 5.685, 5.621], "charge_+1": {"change_in_formation_energy_meV": [127, 0, -126], "the_same_at_the_conduction_band_meV": [192, 0, -190], "mean_distance_from_O_to_its_1_nearest_O_Å": [1.307, 1.307, 1.308]}, "charge_0": {"change_in_formation_energy_meV": [109, 0, -107], "mean_distance_from_O_to_its_1_nearest_O_Å": [1.441, 1.443, 1.445]}, "charge_-2": {"change_in_formation_energy_meV": [158, 0, -156], "mean_distance_from_O_to_its_4_nearest_Y_Å": [2.204, 2.211, 2.217]}, "(+1/0)_above_the_valence_band_eV": [0.782, 0.8, 0.819], "(0/-2)_above_the_valence_band_eV": [2.078, 2.054, 2.03]}, "biaxial_strain_on_(0 0 1)_unless_another_is_named": {"strain_%": [-2.0, -1.0, 0.0, 1.0, 2.0], "stress_GPa": [-4.82, -2.34, 0.0, 2.22, 4.31], "volume_change_per_unit_strain": 1.02, "band_gap_eV": [5.732, 5.714, 5.685, 5.617, 5.537], "rise_of_the_valence_top_beyond_its_mean_slope_meV": [33, 13, 0, 23, 56], "charge_+1": {"plane": ["(0 1 0)", "(0 1 0)", null, "(1 0 0)", "(1 0 0)"], "change_in_formation_energy_meV": [122, 63, 0, -83, -159], "the_same_at_the_conduction_band_meV": [169, 91, 0, -151, -308], "mean_distance_from_O_to_its_1_nearest_O_Å": [1.31, 1.309, 1.307, 1.309, 1.31]}, "charge_0": {"plane": ["(0 0 1)", "(0 0 1)", null, "(1 0 0)", "(1 0 0)"], "change_in_formation_energy_meV": [96, 48, 0, -102, -203], "mean_distance_from_O_to_its_1_nearest_O_Å": [1.443, 1.443, 1.443, 1.445, 1.447]}, "charge_-2": {"change_in_formation_energy_meV": [177, 87, 0, -144, -297], "mean_distance_from_O_to_its_4_nearest_Y_Å": [2.202, 2.207, 2.211, 2.215, 2.219]}, "(+1/0)_above_the_valence_band_eV": [0.773, 0.786, 0.8, 0.781, 0.756], "(0/-2)_above_the_valence_band_eV": [2.095, 2.074, 2.054, 2.033, 2.007]}, "uniaxial_stress_along_[1 1 0]_unless_another_is_named": {"strain_%": [-1.0, 0.0, 1.0], "stress_GPa": [-1.86, 0.0, 1.8], "volume_change_per_unit_strain": 0.41, "band_gap_eV": [5.696, 5.685, 5.658], "rise_of_the_valence_top_beyond_its_mean_slope_meV": [5, 0, 8], "charge_+1": {"direction": ["[1 1 0]", null, "[1 -1 0]"], "change_in_formation_energy_meV": [9, 0, -69], "the_same_at_the_conduction_band_meV": [19, 0, -96], "mean_distance_from_O_to_its_1_nearest_O_Å": [1.308, 1.307, 1.308]}, "charge_0": {"direction": ["[1 0 -1]", null, "[0 1 -1]"], "change_in_formation_energy_meV": [-11, 0, -77], "mean_distance_from_O_to_its_1_nearest_O_Å": [1.443, 1.443, 1.445]}, "charge_-2": {"direction": ["[1 -1 0]", null, "[1 1 0]"], "change_in_formation_energy_meV": [20, 0, -71], "mean_distance_from_O_to_its_4_nearest_Y_Å": [2.209, 2.211, 2.213]}, "(+1/0)_above_the_valence_band_eV": [0.781, 0.8, 0.793], "(0/-2)_above_the_valence_band_eV": [2.069, 2.054, 2.057]}}, "run_times": ["HSE06 relaxation and search for lower states of the perfect supercell, in the DFT code (160 atoms): 39 s on one H200.", "HSE06 relaxation and search for lower states, in the DFT code, 3 runs (161 atoms): 36 to 45 s each on one H200.", "HSE06 relaxations and searches for lower states under strain of the perfect supercell, in the DFT code, 5 runs (160 atoms): 63 to 134 s each on one H200.", "HSE06 relaxations and searches for lower states under strain of the perfect supercell, in the DFT code, 3 runs (160 atoms): 72 to 123 s each on one H100.", "HSE06 relaxations and searches for lower states under strain, in the DFT code, 3 runs (161 atoms): 250 to 269 s each on one H200.", "DD-r²SCAN relaxation and search for lower states of the perfect supercell, in the DFT code (160 atoms): 51 s on one H200.", "DD-r²SCAN relaxation and search for lower states, in the DFT code, 2 runs (161 atoms): 54 to 73 s each on one H200.", "DD-r²SCAN relaxation and search for lower states, in the DFT code (161 atoms): 62 s on one H100.", "r²SCAN relaxation and search for lower states of the perfect supercell, in the DFT code (160 atoms): 117 s on 16 vCPUs (AMD EPYC).", "r²SCAN relaxation and search for lower states, in the DFT code, 3 runs (161 atoms): 228 to 292 s each on 16 vCPUs (AMD EPYC, Intel Xeon)."]}